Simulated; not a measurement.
{"film": "amorphous In–Mg–Zn oxide (In:Mg:Zn = 3:1:2)", "atoms_in_a_cell": {"In": 36, "Mg": 12, "Zn": 24, "O": 90}, "method": "Plane-wave PAW calculations in our DFT code, on periodic amorphous cells of 52 to 72 metal atoms, which a learned potential quenched and r²SCAN relaxed. The other methods are single points there, and the nuclei are at rest. DD-PBE0 has 1/ε∞ of exact exchange, and HISS is a double range-separated hybrid. DD-RSH-CAM has Thomas and Fermi's range here, counting any filled outer d shells, which isn't fitted to ε(q) as the published method's is. In the gaps that share is 0.265 and that range 1.26 Å⁻¹, while for ε∞ DD-PBE0's share is 1.11 over r²SCAN's ε∞ of the cell. The structures are from the one k-point (¼, ¼, ¼), and the levels and masses from a 2×2×2 mesh that includes Γ. Permittivities are by perturbation theory, with the field on a shifted 2×2×2 mesh in r²SCAN, and at that one k-point in DD-PBE0, which lowered a hybrid's ε∞ by 1% in a cell of InGaZnO₄. The middle of the smooth cutoff is at 540 eV, or 510 in the hybrids and 570 in TASK, and the ageing's trials were at 330.", "film's_making": "The film is modelled by 6 cubic and periodic cells of 162 atoms, with no surface and no hydrogen of their own. They're fully oxidised (In at +3, Mg at +2, Zn at +2), so no cation dopes them, and they have no carriers. A learned potential cooled each from a melt, at 30 K/ps from 1,900 to 700 K, at no pressure. Its cations began mixed at random, and cells so small can't show whether they would separate. 1 more of this film's cells was dropped for beginning to crystallise. r²SCAN relaxed the cells to zero pressure, though a cube keeps a shear stress, mostly of 1 to 2 GPa, and aged them: it put a vacancy (neutral, and +2) or a proton at each O, or a hydride beside each metal atom, relaxed, undid that and relaxed again, and kept forms that were over 0.04 eV lower with no O–O or metal–metal bond. A wider search can still find lower ones. A sputtered or ALD film isn't made so, and its structure may differ.", "definitions": "The gap is from the highest filled level to the lowest empty one. The former is a localised tail state, so it isn't a Tauc gap. An edge's zero is the electrostatic potential within 0.5 Å of the O nuclei, less the free atom's, as a mean. It depends on the PAW datasets, so only changes between films in one method mean anything. Those aren't band offsets, since the zero moves with O's neighbours, as a core level does. The mass is the mean of three at the conduction band's minimum, with no carriers. The ions' part is harmonic and at fixed strain, and one soft mode can raise it greatly, so a film's is its cells' median. A metal atom is bonded to each O within 2.65 Å for In, 2.65 Å for Mg and 2.5 Å for Zn. The number of atoms that a state is spread over is the inverse of the sum of their shares' squares. Bragg strength is the mean of the three largest |⟨exp(ik·r)⟩|², and crystal-like atoms are counted by Steinhardt's q₆, each for the more ordered of the cations and the anions. A cell that passed 0.35 or 25% was dropped.", "known_errors": "The following tests are of the same methods in amorphous In–Ga–Zn oxides, and not in this film. In one cell of InGaZnO₄, Γ alone gave gaps within 0.05 eV (1.1%) of this mesh's in r²SCAN, TASK, HSE06, PBE0, DD-RSH-CAM and G₀W₀, and finer meshes raised r²SCAN's ε∞ by 0.4%. G₀W₀'s gap there, at Γ, was 21% wider from HSE06 than from r²SCAN. Before any ageing, eight cells of InGaZnO₄ that were three times as large had mean gaps at Γ 11 ± 4% narrower in r²SCAN and 7 ± 2% in HSE06 than eight of 168 atoms (with standard errors). So the gap isn't converged in size, probably since a larger cell holds a deeper tail state. In r²SCAN those cells were 1.3 ± 0.8% denser, and their mean bonds 0.1 to 0.2% longer. For ten cells drawn at random across the films, r²SCAN in VASP (at 600 eV, with its own PAW datasets) gave gaps at Γ 1.2 to 2.7% narrower than our DFT code's, and pressures of 0.8 to 1.1 GPa, which our DFT code's stiffnesses turn into 0.8 to 1.2% more volume. With harder datasets, at 750 eV and Γ alone, one of them had −0.6 GPa.", "lab_check": "Measured amorphous oxides with Sn, Si or Mg were compared with the nearest of our films, or with a mean of two. Films with W, Al, Hf or any other added cation weren't checked, nor were any masses, edges or permittivities. Four densities, of In–Si and In–Sn oxides, were 7.2% off in r²SCAN (root mean square), and their changes by 60% of the measured ones, which misses our bars of 5 and 50%. In–Si's three were 5 to 9% too high and In–Sn's 4% too low, but they were measured in different ways. With no bar set, ours were 16 and 21% denser than an ALD Sn–Zn oxide and SnO₂ from solution. The peaks of nine In–O, Sn–O and Zn–O bond lengths were 0.8% off (root mean square), within our bar of 2%. Against six measured gaps of oxides with Sn or Mg, HSE06's were 17 to 45% too narrow (31% on average), which misses our bar of 15%, r²SCAN's 63% and TASK's 36%, while DD-RSH-CAM's were on average 18% too wide. HISS's and DD-PBE0's were 12 and 15% off, either way (root mean squares). No method gave the changes from film to film better than guessing none, though the papers' ways of reading a gap differ by about as much as their films do. A measured gap is an extrapolated onset, which leaves out the tail states that set these.", "cell": 6, "structure_in_r²SCAN": {"cube's_side_Å": 12.8256, "positions_Å": ["In 8.016 7.032 8.509", "In 9.445 4.508 6.973", "In 2.962 11.505 8.104", "In 2.929 12.081 4.736", "In 8.935 3.575 12.659", "In 1.431 4.623 3.429", "In 11.469 6.168 4.394", "In 11.036 5.706 1.165", "In 8.952 4.121 3.300", "In 5.624 11.709 2.109", "In 5.909 8.575 1.018", "In 5.203 3.833 11.274", "In 0.398 1.052 3.865", "In 8.488 10.605 3.347", "In 12.191 2.606 1.241", "In 12.661 10.160 9.555", "In 4.920 10.595 11.461", "In 8.150 10.701 12.322", "In 3.294 0.562 12.413", "In 6.867 1.130 12.316", "In 1.683 10.075 0.053", "In 0.592 0.179 10.668", "In 10.847 9.731 0.977", "In 12.247 7.697 11.516", "In 1.375 5.188 11.081", "In 8.109 1.150 7.431", "In 3.158 5.716 0.918", "In 4.284 6.138 8.531", "In 3.285 8.298 3.016", "In 0.580 10.202 3.363", "In 6.975 11.825 9.370", "In 9.555 0.559 1.796", "In 1.363 5.019 6.783", "In 6.322 11.739 6.009", "In 5.941 8.970 4.556", "In 3.478 1.877 2.749", "Mg 10.925 9.192 4.570", "Mg 3.951 5.965 5.516", "Mg 5.987 3.824 7.680", "Mg 11.321 7.650 7.840", "Mg 9.453 9.047 10.084", "Mg 8.660 2.724 9.811", "Mg 3.139 2.795 5.896", "Mg 0.559 12.580 1.250", "Mg 1.807 2.361 9.181", "Mg 8.836 0.959 4.638", "Mg 6.137 2.540 4.975", "Mg 11.974 4.896 8.881", "Zn 3.115 8.878 6.032", "Zn 11.155 1.686 8.116", "Zn 10.201 12.051 9.287", "Zn 10.057 5.592 10.578", "Zn 6.816 2.313 2.246", "Zn 4.696 1.077 7.701", "Zn 6.449 5.604 0.995", "Zn 11.832 3.197 5.633", "Zn 2.074 3.021 0.115", "Zn 1.103 0.926 7.122", "Zn 2.635 7.908 11.198", "Zn 8.693 7.410 12.480", "Zn 6.830 5.778 5.344", "Zn 1.545 7.690 8.199", "Zn 5.147 9.218 8.183", "Zn 10.631 0.087 11.999", "Zn 8.603 7.537 2.796", "Zn 6.316 7.304 10.962", "Zn 0.133 10.560 6.585", "Zn 9.312 10.417 7.109", "Zn 12.053 3.071 11.127", "Zn 8.841 7.915 5.837", "Zn 11.142 12.456 5.906", "Zn 0.514 7.466 2.065", "O 11.243 3.541 7.567", "O 4.960 9.472 2.624", "O 2.448 1.459 4.608", "O 1.827 3.078 7.314", "O 5.963 5.694 11.913", "O 1.476 11.402 9.556", "O 9.814 9.130 2.715", "O 5.425 5.514 6.713", "O 0.054 1.162 8.809", "O 11.777 0.729 2.051", "O 7.383 7.484 4.357", "O 7.966 3.324 7.969", "O 8.694 2.071 3.071", "O 2.482 9.882 4.514", "O 12.451 1.293 5.756", "O 3.183 9.346 7.847", "O 4.438 11.784 0.266", "O 7.556 7.288 1.194", "O 7.385 4.073 4.740", "O 9.097 1.370 12.676", "O 11.749 7.720 0.694", "O 11.600 11.758 10.640", "O 7.254 10.383 1.439", "O 6.383 0.893 8.684", "O 4.246 7.746 4.827", "O 3.550 9.218 12.180", "O 12.105 1.338 12.082", "O 12.463 8.344 3.647", "O 4.848 6.779 1.509", "O 9.511 12.322 3.586", "O 4.345 12.171 6.445", "O 0.280 3.907 12.710", "O 0.092 6.279 7.891", "O 12.629 10.681 1.265", "O 12.074 5.835 10.767", "O 6.409 9.114 11.865", "O 10.272 4.296 5.021", "O 2.912 0.814 8.335", "O 9.799 6.051 2.924", "O 5.849 7.531 9.019", "O 6.704 12.046 11.475", "O 4.209 12.684 3.195", "O 11.025 11.323 7.631", "O 1.676 6.715 12.512", "O 4.951 4.312 9.268", "O 2.242 6.523 2.713", "O 9.506 1.061 9.126", "O 4.975 2.607 6.537", "O 9.817 11.640 0.486", "O 5.277 2.644 3.268", "O 10.043 5.883 8.639", "O 1.551 11.897 6.462", "O 10.402 3.680 1.401", "O 1.557 12.060 12.413", "O 7.105 0.888 5.536", "O 6.957 0.497 1.499", "O 6.575 10.996 4.073", "O 1.783 9.085 1.849", "O 0.085 4.857 5.181", "O 9.583 5.703 12.476", "O 0.181 9.052 7.744", "O 9.884 1.084 6.284", "O 7.882 11.729 7.453", "O 0.886 9.101 11.185", "O 2.806 4.523 5.048", "O 9.578 9.105 12.214", "O 2.809 6.620 7.016", "O 9.095 9.779 5.266", "O 9.218 8.673 8.017", "O 2.563 6.701 9.735", "O 2.114 1.330 1.211", "O 8.314 7.349 10.510", "O 0.559 3.782 9.811", "O 8.742 10.896 10.139", "O 10.149 3.581 10.781", "O 11.309 8.559 9.839", "O 12.531 5.688 2.571", "O 2.767 3.866 1.914", "O 11.960 10.876 4.952", "O 2.119 1.673 11.075", "O 0.187 2.943 3.137", "O 5.069 10.835 9.381", "O 7.318 2.974 11.267", "O 10.785 7.543 5.793", "O 5.983 9.649 6.507", "O 8.201 6.214 6.663", "O 7.510 4.044 1.435", "O 1.286 12.154 3.162", "O 4.929 1.950 12.271", "O 3.205 4.399 11.989"], "greatest_shear_stress_from_being_held_cubic_GPa": 1.5}, "network_in_r²SCAN": {"percent_of_atoms_by_their_number_of_bonds": {"In": {"4": 3, "5": 58, "6": 39}, "Mg": {"4": 50, "5": 42, "6": 8}, "Zn": {"4": 75, "5": 25}, "O": {"3": 16, "4": 80, "5": 4}}, "bonds'_quartiles_Å": {"In–O": [2.099, 2.152, 2.222], "Mg–O": [1.955, 2.008, 2.09], "Zn–O": [1.961, 2.006, 2.048]}, "percent_of_linked_polyhedra_that_share": {"a corner": 75, "an edge": 25, "a face": 0}, "radius_of_a_cell's_widest_void_to_the_nuclei_Å": 2.5, "Bragg_strength": 0.19, "percent_of_crystal-like_atoms": 6, "mean_Bader_charges_e": {"In": 1.91, "Mg": 1.74, "Zn": 1.28, "O": -1.34}}, "edge_states_in_HSE06": {"highest_filled": {"atoms_that_it_is_spread_over": 8, "percent_on": {"In": 3, "Mg": 1, "Zn": 10, "O": 87}}, "lowest_empty": {"atoms_that_it_is_spread_over": 140, "percent_on": {"In": 30, "Mg": 4, "Zn": 14, "O": 51}}}, "warnings_on_these_values": ["permittivities: soft_polar_mode", "DD-PBE0's ε∞: coarse_field_mesh"], "values": {"gap, in eV": {"r²SCAN": 1.14, "TASK": 2.05, "HSE06": 2.18, "HISS": 3.02, "DD-PBE0": 3.01, "DD-RSH-CAM": 3.75}, "valence edge against a reference at the O atoms, in eV": {"r²SCAN": -10.33, "TASK": -10.87, "HSE06": -11.12, "HISS": -12.13, "DD-PBE0": -11.64, "DD-RSH-CAM": -12.43}, "conduction edge against a reference at the O atoms, in eV": {"r²SCAN": -9.19, "TASK": -8.82, "HSE06": -8.94, "HISS": -9.11, "DD-PBE0": -8.63, "DD-RSH-CAM": -8.69}, "electron's effective mass, in m₀": {"r²SCAN": 0.237, "TASK": 0.3, "HSE06": 0.262}, "optical permittivity ε∞": {"r²SCAN": 4.19, "DD-PBE0": 3.72}, "ions' part of the static permittivity": {"r²SCAN": 9.0}, "density, in g/cm³": {"r²SCAN": 5.85}, "mean In–O bond, in Å": {"r²SCAN": 2.172}, "mean Mg–O bond, in Å": {"r²SCAN": 2.036}, "mean Zn–O bond, in Å": {"r²SCAN": 2.027}, "mean number of bonds of In": {"r²SCAN": 5.36}, "mean number of bonds of Mg": {"r²SCAN": 4.58}, "mean number of bonds of Zn": {"r²SCAN": 4.25}, "mean number of bonds of O": {"r²SCAN": 3.89}}, "ageing_in_r²SCAN": {"trials": 342, "distinct_lower_forms_found,_summed_over_their_rounds": 0, "lower_forms_taken": 0, "each_cell's_fall_in_energy_eV": [0.0], "like_trials_afterwards_at_random_sites": 24, "falls_of_over_0.04_eV_in_those": []}, "note_on_the_runs": "A run of the ageing, or of its test, holds up to about 50 relaxations, of which only the longest gives the steps and atoms below. A figure in a warning there is one run's.", "run_times": ["anneals by molecular dynamics, and relaxations with a learned potential, and not DFT, 3 runs (162 atoms): 89 to 756 s each on one shared H100.", "r²SCAN relaxation of the atoms and the volume, in our DFT code (162 atoms): 214 s on 16 vCPUs (Intel Xeon).", "rough r²SCAN relaxations that age the cell, in our DFT code, 114 runs (161 to 163 atoms): 246 to 2,522 s each on 8 vCPUs (AMD EPYC, Intel Xeon).", "permittivities by perturbation theory, in r²SCAN and then DD-PBE0, in our DFT code (162 atoms): 84 s on one H100.", "single points in r²SCAN, TASK, HSE06, HISS, DD-PBE0, DD-RSH-CAM, with the search for lower states, in our DFT code (162 atoms): 224 s on one H100.", "effective masses by perturbation theory, in r²SCAN, TASK and HSE06, in our DFT code (162 atoms): 22 s on one H100.", "r²SCAN relaxations that test the cell's ageing, in our DFT code (163 atoms): 2,532 s on 16 vCPUs (Intel Xeon)."]}